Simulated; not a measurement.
{"formula": "Y4(Te4O10)(SO4)4", "space_group": "P-1", "property": "Bader charges", "method": {"name": "r²SCAN, with Bader's analysis of the density", "program": "our DFT code", "known_error": "In our tests on over 100 crystals, our DFT code's and VASP's mean charges of an element differed by 0.01 e in the median, and by about 0.3 e at most, in perchlorates, where our DFT code's match a calculation with all the electrons."}, "notes": ["Sites are numbered by element in the order of the structure's list, and are given only where an element's atoms differ by 0.05 e or more.", "A Bader charge is not an oxidation state: in a salt it's usually smaller, and in an alloy it also counts how the atoms share the space.", "Our own script averages the atoms' charges, and gives any maximum of the density on a bond between two like atoms of a non-metal or metalloid to those atoms.", "The values leave out spin–orbit coupling.", "The remaining notes are on the crystal's structure and ground state.", "The gap in r²SCAN is typically 20 to 30% too narrow, by our tests."], "values": {"mean_charges_e": {"Y": 2.38, "Te": 2.42, "S": 4.14, "O": -1.37}, "charges_of_unlike_sites_e": {"O1": -1.45, "O2": -1.44, "O3": -1.25, "O4": -1.45, "O5": -1.45, "O6": -1.44, "O7": -1.45, "O8": -1.27, "O9": -1.28, "O10": -1.45, "O11": -1.25, "O12": -1.26, "O13": -1.45}, "mean_basin_volumes_Å3": {"Y": 12.6, "Te": 20.0, "S": 3.4, "O": 16.5}}, "structure": {"cell": {"a": 5.409, "b": 8.323, "c": 13.387, "alpha": 88.66, "beta": 87.47, "gamma": 72.68}, "sites": [["Y", "2i", 0.0947, 0.2302, 0.3794], ["Y", "2i", 0.235, 0.2239, 0.8737], ["Te", "2i", 0.4484, 0.5724, 0.3626], ["Te", "2i", 0.458, 0.4465, 0.1157], ["S", "2i", 0.1115, 0.0852, 0.1261], ["S", "2i", 0.2688, 0.0786, 0.6213], ["O", "2i", 0.0487, 0.1886, 0.2176], ["O", "2i", 0.1069, 0.9788, 0.8939], ["O", "2i", 0.1316, 0.588, 0.1318], ["O", "2i", 0.1472, 0.1652, 0.7137], ["O", "2i", 0.1543, 0.9458, 0.5967], ["O", "2i", 0.154, 0.1965, 0.0439], ["O", "2i", 0.2204, 0.2065, 0.5396], ["O", "2i", 0.2581, 0.5638, 0.5781], ["O", "2i", 0.3087, 0.4033, 0.3314], ["O", "2i", 0.3498, 0.9449, 0.1393], ["O", "2i", 0.3918, 0.4065, 0.9623], ["O", "2i", 0.4114, 0.4202, 0.773], ["O", "2i", 0.45, 0.9922, 0.3669]], "relaxed_in": "r²SCAN", "starting_structure": "a guess, made by putting other elements into another crystal's structure, and relaxing or resizing it with learned potentials"}, "ground_state": {"method": "r²SCAN", "program": "our DFT code", "energy_above_hull_meV_per_atom": 0, "magnetic_order": "none"}, "run_times": {"this_property": ["Our DFT code, r²SCAN single point with Bader charges (38 atoms, 80 k-points): 51 s on 16 vCPUs (AMD EPYC)."]}}